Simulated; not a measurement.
{"formula": "InTa4Te8", "space_group": "F-43m", "property": "Bader charges", "method": {"name": "r²SCAN+rVV10, with Bader's analysis of the density", "program": "our DFT code", "known_error": "In our tests on over 100 crystals, our DFT code's and VASP's mean charges of an element differed by 0.01 e in the median, and by about 0.3 e at most, in perchlorates, where our DFT code's match a calculation with all the electrons."}, "notes": ["A Bader charge is not an oxidation state: in a salt it's usually smaller, and in an alloy it also counts how the atoms share the space.", "Our own script averages the atoms' charges, and gives any maximum of the density on a bond between two like atoms of a non-metal or metalloid to those atoms.", "Electrons between the atoms, as in an electride, count as an atom's unless the density has a maximum there.", "The values leave out spin–orbit coupling."], "caution": "The crystal's structure or ground state is in some doubt; see the notes after the results.", "values": {"mean_charges_e": {"In": 0.75, "Ta": 1.2, "Te": -0.7}, "mean_basin_volumes_Å3": {"In": 23.2, "Ta": 16.5, "Te": 33.5}}, "structure": {"cell": {"a": 11.263}, "sites": [["In", "4a", 0, 0, 0], ["Ta", "16e", 0.4013, 0.4013, 0.4013], ["Te", "16e", 0.1407, 0.1407, 0.1407], ["Te", "16e", 0.6367, 0.6367, 0.6367]], "relaxed_in": "r²SCAN+rVV10", "starting_structure": "a guess, made by putting other elements into a structure that a learned potential had relaxed, and scaling its cell"}, "ground_state": {"method": "r²SCAN+rVV10", "program": "our DFT code", "energy_above_hull_meV_per_atom": 22, "magnetic_order": "ferromagnetic", "kind_of_order_is_decided_in_this_method": false}, "notes_on_the_results": {"notes": ["The remaining notes are on the crystal's structure and ground state.", "The magnetic order is undecided, since the lowest states are too close to rank with confidence. DFT often gives a metal weak moments that the real one lacks, so this one's may not be real.", "The moments vanish in a run with spin–orbit coupling, so the magnetic order that is given may exist only without it."]}, "run_times": {"this_property": ["Our DFT code, r²SCAN+rVV10 single point with Bader charges (13 atoms, 7×7×7 k-mesh, spin-polarised): 54 s on 16 vCPUs (Intel Xeon)."]}}